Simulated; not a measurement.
{"material": "Pnma TiSi(110) on I222 Ag₂BaSnSe₄(001)", "family": "metals on semiconductors and insulators", "design": {"substrate": "Ag2BaSnSe4", "film": "TiSi", "fit": 1}, "method": "One abrupt interface between two stoichiometric slabs in vacuum, at 0 K, with the film strained to the substrate. Indices are on the axes of each space group's standard setting. Each crystal was relaxed beforehand in r²SCAN+rVV10 in VASP. The learned potential PET-MAD ranked its faces and endings, and with D3 chose the arrangement, and but for magnetic metals and some other magnets set the film's thinning and inner displacements and each slab's far face, which DFT holds as they are. r²SCAN+rVV10 in our DFT code (PAW, 480 eV, dipole correction) relaxed up to 6 Å on each side of the interface, and the same atoms of each slab alone, for up to three pairs of endings. The values are those of the pair with the highest work of separation less the cost of its two cuts, which is the potential's less what the bare slabs gain in DFT. Band edges are those of the unstrained bulk crystals in HSE06, plus any spin–orbit shift from r²SCAN in VASP, lined up by the atoms' potentials in each slab's middle, and followed to the interface along any field there.", "check_against_measurements": {"summary": "The barriers were compared with published measurements on 249 pairs, whatever face was measured and with a pair's two barriers related by its measured gap, and were 0.45 eV off for electrons and 0.53 for holes (root mean square), with the largest misses on wide gaps. Their differences between two substrates under one metal beat predicting none, though for electrons only narrowly without the gaps of over 5 eV, but those between two metals on one substrate didn't: they were 0.44 eV off against 0.38, though 70% of those measured at 0.2 eV or more had the right sign. The works were compared with those of 62 pairs, mostly from liquid drops on ceramics or glass and then raised by 28% (the median by which the solid metals' calculated surface energies exceed their liquids' measured surface tensions), and were 0.76 J/m² too high on average, most of all on nitrides, SiC and diamond, and their differences were worse than predicting none (1.04 against 0.54 J/m²). The dipole is unchecked. Where two metals' barriers were calculated to differ by 0.65 eV or more, the measured difference was typically a third of that, so a ranking of metals is the calculation's, and may not hold in real contacts. The 25 electron barriers that were calculated at 0.6 eV or less, with 1.5 eV or more for holes, were 0.5 eV too low on average. About a fifth of the library was added after this comparison: most of its magnets, ordered alloys and semimetals, every crystal of over 24 atoms, and those with Pr, Nd or a noble gas. Eleven electron barriers with those metals, seven of them Cr's, were then 0.77 eV off, or 0.43 without Cr on BN, which was 2.2 eV too low. Three more were stopped unfinished.", "properties": {"electron barrier": {"bar": "missed, with an error in a change of substrate of 0.63 eV, against a bar of 0.40 and 1.31 for predicting no change", "least_change_taken_as_resolved": "0.65 eV"}, "hole barrier": {"bar": "missed, with an error in a change of substrate of 0.80 eV, against a bar of 0.40 and 1.71 for predicting no change", "least_change_taken_as_resolved": "0.8 eV"}}, "failed": {"a barrier's change between two metals on one substrate": "an error of 0.44 eV, against a bar of 0.40 and 0.38 for predicting no change", "work of separation": "an error in a change of 1.04 J/m², against a bar of 0.45 and 0.54 for predicting no change"}}, "known_limit": "Against measurements of liquid metals on crystals with a gap, this method's works of separation did worse than predicting no change. They are those of ideal, clean faces, and can be many times the measured ones, above all on diamond, SiC and nitrides.", "warnings": ["Nothing tests how far the two crystals would react in time, or whether this interface could be grown. Other faces, endings or oxygen contents can give very different values."], "caution": "Some of these results are doubtful; see the notes after them.", "substrate": {"formula": "Ag2BaSnSe4", "space_group": "I222", "lattice_lengths_A": [7.139, 7.479, 8.349], "face": "(001)", "cells_in_the_ending": 1, "outer_planes_before_relaxing": "AgSe₂, BaSn at 1.5 Å, AgSe₂ at 3.0 Å", "on_the_relaxed_bare_face": "each element's outermost atom lies at a depth of 0.0 Å for Se, 0.2 Å for Ag, 1.3 Å for Sn and 1.6 Å for Ba", "hse06_gap_eV": 0.87, "r2scan_rvv10_gap_without_spin_orbit_coupling_eV": 0.39, "spin_orbit_coupling_included": true, "bare_ionisation_energy_eV": 4.87, "bare_electron_affinity_eV": 4.0}, "film": {"formula": "TiSi", "space_group": "Pnma", "lattice_lengths_A": [6.5, 3.627, 4.988], "face": "(110)", "cells_in_the_ending": 1, "outer_planes_before_relaxing": "Ti, Si₂ at 0.6 Å, Ti at 1.1 Å, Ti at 1.6 Å", "on_the_relaxed_bare_face": "each element's outermost atom lies at a depth of 0.0 Å for Ti and 0.1 Å for Si", "note": "The lattice lengths are the unstrained crystal's, and the bare levels the strained film's.", "bare_work_function_eV": 4.07}, "fit": "3 cells of TiSi(110) on 2 of Ag₂BaSnSe₄(001), with [1-10] along [100], in 106.8 Å² and 192 atoms; the film is strained by −0.1% and −4.1% in the plane and +1.0% along its normal", "values": {"electron_barrier_eV": 0.87, "hole_barrier_eV": 0.0, "work_of_separation_J_per_m2": 1.28, "shortest_distance_across_A": 2.41, "interface_dipole_eV": -0.8}, "standard_errors": {"work_of_separation_J_per_m2": 0.01, "electron_barrier_eV": 0.21, "hole_barrier_eV": 0.21, "interface_dipole_eV": 0.28, "shortest_distance_across_A": 0.04}, "definitions": {"electron_barrier_eV": "The substrate's conduction edge less the Fermi level.", "hole_barrier_eV": "The Fermi level less the substrate's valence edge.", "work_of_separation_J_per_m2": "The energy to part the interface into two relaxed slabs, with the film still strained.", "shortest_distance_across_A": "The shortest distance between an atom of the substrate and one of the film.", "interface_dipole_eV": "How far joining raises the film's levels against the substrate's, from where a common vacuum level puts them.", "standard_errors": "Rough allowances for tied endings, a field in a slab, charge in r²SCAN's bands or a semimetal's gap on the k-mesh. They aren't statistical, and leave out the method's own error."}, "search": ["the learned potential PET-MAD, with D3's dispersion, relaxed 32 placings of 2 pairs of endings, and has a work of separation of 1.38 J/m² for this one", "Ag₂BaSnSe₄ ends, before relaxing and in one cell of its face, in AgSe₂, BaSn at 1.5 Å, AgSe₂ at 3.0 Å", "TiSi ends, before relaxing and in one cell of its face, in Ti, Si₂ at 0.6 Å, Ti at 1.1 Å, Ti at 1.6 Å"], "other_endings": ["in the same DFT with TiSi ending in Si, Ti at 0.4 Å, Ti at 0.9 Å, Si₂ at 1.4 Å (the cut goes through a plane of Si₂, and leaves it partly filled, with Si), which ranks 0.06 J/m² behind: electron barrier 0.75 eV, hole barrier 0.13 eV, dipole −0.40 eV and work of separation 1.30 J/m², with a bare work function of 4.34 eV for TiSi and Si–Se nearest across (its joined cell's furthest atom, of Se, moved 2.47 Å; less sure, for charge in r²SCAN's own bands, a rearranged joined cell and the start of a reaction or of mixing)", "another pair of endings ties with the first, in this ranking or in the potential's alone, so its values could have come first"], "bonding": "shortest distance across 2.41 Å (Ti–Se, the film's atom first); contacts within 1.17 times their covalent radii and 0.7 Å of both atoms' shortest: Ti–Se 5.6 per nm² at 2.41–2.65 Å, Si–Se 2.8 per nm² at 2.42–2.54 Å, Si–Ag 4.7 per nm² at 2.50–2.67 Å, Ti–Ag 3.7 per nm² at 2.79–3.08 Å, Ti–Sn 0.9 per nm² at 2.86 Å, Si–Ba 0.9 per nm² at 3.78 Å, Ti–Ba 0.9 per nm² at 4.35 Å", "structure": {"cell_A": [[7.139, 0.0, 0.0], [0.0, 14.957, 0.0], [0.0, 0.0, 50.4]], "symbols": "Ag Se Se Ba Sn Se Se Ag Ag Se Se Ba Sn Se Se Ag Ag Se Se Ba Sn Se Se Ag Ag Se Se Ba Sn Se Se Ag Ag Se Se Ba Sn Se Se Ag Ag Se Se Ba Sn Se Se Ag Ag Se Se Ba Sn Se Se Ag Ag Se Se Ba Sn Se Se Ag Ag Se Se Ba Sn Se Se Ag Ag Se Se Ba Sn Se Se Ag Ag Se Se Ba Sn Se Se Ag Ag Se Se Ba Sn Se Se Ag Ti Si Si Ti Ti Si Si Ti Ti Si Si Ti Ti Si Si Ti Ti Si Si Ti Ti Si Si Ti Ti Si Si Ti Ti Si Si Ti Ti Si Si Ti Ti Si Si Ti Ti Si Si Ti Ti Si Si Ti Ti Si Si Ti Ti Si Si Ti Ti Si Si Ti Ti Si Si Ti Ti Si Si Ti Ti Si Si Ti Ti Si Si Ti Ti Si Si Ti Ti Si Si Ti Ti Si Si Ti Ti Si Si Ti Ti Si Si Ti", "substrate_atoms": 96, "positions_from_the_learned_potential_A": [[7.13, 0.02, 6.73], [5.14, 1.5, 6.58], [1.98, 6.0, 6.58], [7.14, 3.74, 8.19], [3.56, 0.01, 7.9], [4.99, 6.0, 9.45], [2.14, 1.49, 9.46], [0.0, 0.0, 9.65], [3.57, 3.75, 10.69], [1.46, 5.24, 10.79], [5.68, 2.24, 10.79], [3.57, 0.0, 12.22], [0.0, 3.74, 12.22], [1.46, 2.26, 13.67], [5.67, 5.22, 13.67], [3.57, 3.74, 13.71], [0.0, 0.0, 14.9], [5.03, 1.48, 14.94], [2.1, 6.0, 14.94], [0.0, 3.74, 16.39], [3.57, 0.0, 16.39], [5.03, 6.0, 17.85], [2.1, 1.48, 17.85], [0.0, 0.0, 17.89], [3.57, 3.74, 19.08], [1.46, 5.22, 19.12], [5.67, 2.26, 19.12], [3.57, 0.0, 20.57], [0.0, 3.74, 20.57], [1.46, 2.26, 22.02], [5.67, 5.22, 22.02], [3.57, 3.74, 22.06], [0.0, 7.48, 23.25], [5.03, 1.48, 23.29], [2.1, 6.0, 23.29], [0.0, 3.74, 24.74], [3.57, 0.0, 24.74], [4.97, 5.93, 26.22], [2.11, 1.52, 26.18], [7.12, 0.08, 26.33], [3.51, 3.64, 27.4], [1.42, 5.11, 27.79], [5.74, 2.3, 27.53], [3.43, 14.81, 28.75], [6.73, 3.99, 29.26], [6.34, 13.65, 29.63], [3.8, 2.59, 30.6], [1.16, 2.87, 31.32], [7.13, 7.49, 6.73], [5.14, 8.98, 6.58], [1.98, 13.48, 6.58], [7.14, 11.22, 8.19], [3.56, 7.49, 7.9], [4.99, 13.48, 9.45], [2.14, 8.97, 9.46], [0.0, 7.48, 9.65], [3.57, 11.23, 10.69], [1.46, 12.72, 10.79], [5.68, 9.72, 10.79], [3.57, 7.48, 12.22], [0.0, 11.22, 12.22], [1.46, 9.74, 13.67], [5.67, 12.7, 13.67], [3.57, 11.22, 13.71], [0.0, 7.48, 14.9], [5.03, 8.96, 14.94], [2.1, 13.48, 14.94], [0.0, 11.22, 16.39], [3.57, 7.48, 16.39], [5.03, 13.48, 17.85], [2.1, 8.96, 17.85], [0.0, 7.48, 17.89], [3.57, 11.22, 19.08], [1.46, 12.7, 19.12], [5.67, 9.74, 19.12], [3.57, 7.48, 20.57], [0.0, 11.22, 20.57], [1.46, 9.74, 22.02], [5.67, 12.7, 22.02], [3.57, 11.22, 22.06], [0.0, 0.0, 23.25], [5.03, 8.96, 23.29], [2.1, 13.48, 23.29], [0.0, 11.22, 24.74], [3.57, 7.48, 24.74], [5.08, 13.51, 26.15], [2.06, 8.88, 26.23], [0.0, 7.32, 26.46], [3.64, 11.14, 27.1], [1.6, 12.66, 27.14], [5.77, 9.78, 27.32], [3.61, 7.48, 28.82], [0.19, 11.27, 28.84], [6.96, 7.68, 30.11], [4.14, 10.35, 30.5], [1.28, 9.89, 30.89], [1.51, 2.62, 43.82], [0.78, 5.11, 43.74], [3.97, 2.47, 43.55], [3.24, 5.04, 42.89], [5.98, 1.31, 42.41], [5.38, 3.85, 42.29], [1.23, 1.35, 41.74], [0.56, 3.8, 41.35], [3.29, 2.54, 40.92], [2.6, 4.94, 40.46], [5.66, 2.5, 40.21], [4.98, 5.03, 39.82], [0.56, 1.32, 39.29], [7.01, 3.89, 38.89], [2.97, 1.4, 38.63], [2.27, 3.82, 38.21], [5.0, 2.54, 37.73], [4.31, 4.95, 37.31], [0.25, 2.47, 37.02], [6.69, 5.03, 36.61], [2.3, 1.32, 36.15], [1.61, 3.88, 35.73], [4.67, 1.42, 35.44], [3.98, 3.83, 34.98], [6.72, 2.56, 34.56], [6.0, 5.0, 34.15], [1.99, 2.5, 33.82], [1.22, 5.05, 33.53], [4.09, 1.34, 32.92], [3.25, 4.13, 32.4], [6.56, 1.3, 32.2], [5.71, 3.87, 31.9], [1.51, 7.61, 43.82], [0.78, 10.09, 43.74], [3.97, 7.46, 43.55], [3.24, 10.03, 42.89], [5.98, 6.3, 42.41], [5.38, 8.84, 42.29], [1.23, 6.34, 41.74], [0.56, 8.78, 41.35], [3.29, 7.52, 40.92], [2.6, 9.93, 40.46], [5.66, 7.49, 40.21], [4.98, 10.02, 39.82], [0.56, 6.31, 39.29], [7.01, 8.88, 38.89], [2.97, 6.39, 38.63], [2.27, 8.81, 38.21], [5.0, 7.52, 37.73], [4.31, 9.95, 37.29], [0.23, 7.44, 37.02], [6.7, 10.02, 36.61], [2.29, 6.3, 36.15], [1.63, 8.82, 35.77], [4.66, 6.41, 35.46], [3.97, 8.82, 34.95], [6.7, 7.55, 34.54], [6.02, 9.99, 34.13], [1.9, 7.44, 33.75], [1.31, 10.03, 33.67], [4.09, 6.41, 33.01], [3.19, 8.82, 32.36], [6.55, 6.32, 32.1], [5.72, 8.86, 31.91], [1.51, 12.59, 43.82], [0.78, 0.12, 43.74], [3.97, 12.44, 43.55], [3.24, 0.06, 42.89], [5.98, 11.28, 42.41], [5.38, 13.82, 42.29], [1.23, 11.32, 41.74], [0.56, 13.77, 41.35], [3.29, 12.51, 40.92], [2.6, 14.91, 40.46], [5.66, 12.47, 40.21], [4.98, 0.05, 39.82], [0.56, 11.3, 39.29], [7.01, 13.86, 38.89], [2.97, 11.37, 38.63], [2.27, 13.79, 38.21], [5.0, 12.51, 37.73], [4.32, 14.93, 37.31], [0.26, 12.44, 37.04], [6.71, 0.05, 36.62], [2.29, 11.3, 36.12], [1.64, 13.84, 35.72], [4.66, 11.4, 35.43], [4.0, 13.81, 35.0], [6.75, 12.54, 34.6], [6.06, 0.02, 34.16], [1.92, 12.49, 33.64], [1.32, 0.08, 33.53], [4.07, 11.32, 32.92], [3.33, 13.89, 32.38], [6.68, 11.33, 32.31], [5.8, 13.77, 31.97]], "relaxed_positions_A": [[7.13, 0.02, 6.73], [5.14, 1.5, 6.58], [1.98, 6.0, 6.58], [7.14, 3.74, 8.19], [3.56, 0.01, 7.9], [4.99, 6.0, 9.45], [2.14, 1.49, 9.46], [0.0, 0.0, 9.65], [3.57, 3.75, 10.69], [1.46, 5.24, 10.79], [5.68, 2.24, 10.79], [3.57, 0.0, 12.22], [0.0, 3.74, 12.22], [1.46, 2.26, 13.67], [5.67, 5.22, 13.67], [3.57, 3.74, 13.71], [0.0, 0.0, 14.9], [5.03, 1.48, 14.94], [2.1, 6.0, 14.94], [0.0, 3.74, 16.39], [3.57, 0.0, 16.39], [5.03, 6.0, 17.85], [2.1, 1.48, 17.85], [0.0, 0.0, 17.89], [3.57, 3.74, 19.08], [1.46, 5.22, 19.12], [5.67, 2.26, 19.12], [3.57, 0.0, 20.57], [0.0, 3.74, 20.57], [1.46, 2.26, 22.02], [5.67, 5.22, 22.02], [3.57, 3.74, 22.06], [0.0, 7.48, 23.25], [5.03, 1.48, 23.29], [2.1, 6.0, 23.29], [0.0, 3.74, 24.74], [3.57, 0.0, 24.74], [4.98, 5.92, 26.19], [2.13, 1.53, 26.17], [7.15, 0.09, 26.28], [3.56, 3.62, 27.42], [1.45, 5.09, 27.75], [5.78, 2.29, 27.58], [3.46, 14.84, 28.75], [6.78, 4.01, 29.27], [6.36, 13.66, 29.64], [3.82, 2.62, 30.62], [1.13, 2.88, 31.38], [7.13, 7.49, 6.73], [5.14, 8.98, 6.58], [1.98, 13.48, 6.58], [7.14, 11.22, 8.19], [3.56, 7.49, 7.9], [4.99, 13.48, 9.45], [2.14, 8.97, 9.46], [0.0, 7.48, 9.65], [3.57, 11.23, 10.69], [1.46, 12.72, 10.79], [5.68, 9.72, 10.79], [3.57, 7.48, 12.22], [0.0, 11.22, 12.22], [1.46, 9.74, 13.67], [5.67, 12.7, 13.67], [3.57, 11.22, 13.71], [0.0, 7.48, 14.9], [5.03, 8.96, 14.94], [2.1, 13.48, 14.94], [0.0, 11.22, 16.39], [3.57, 7.48, 16.39], [5.03, 13.48, 17.85], [2.1, 8.96, 17.85], [0.0, 7.48, 17.89], [3.57, 11.22, 19.08], [1.46, 12.7, 19.12], [5.67, 9.74, 19.12], [3.57, 7.48, 20.57], [0.0, 11.22, 20.57], [1.46, 9.74, 22.02], [5.67, 12.7, 22.02], [3.57, 11.22, 22.06], [0.0, 0.0, 23.25], [5.03, 8.96, 23.29], [2.1, 13.48, 23.29], [0.0, 11.22, 24.74], [3.57, 7.48, 24.74], [5.1, 13.53, 26.15], [2.06, 8.85, 26.24], [0.0, 7.3, 26.36], [3.66, 11.14, 27.15], [1.63, 12.65, 27.16], [5.78, 9.78, 27.33], [3.64, 7.42, 28.82], [0.19, 11.29, 28.83], [7.01, 7.68, 30.14], [4.05, 10.32, 30.5], [1.27, 9.93, 30.88], [1.46, 2.62, 43.86], [0.73, 5.11, 43.78], [3.92, 2.47, 43.59], [3.19, 5.04, 42.92], [5.93, 1.31, 42.44], [5.33, 3.85, 42.33], [1.18, 1.35, 41.78], [0.51, 3.8, 41.39], [3.24, 2.54, 40.96], [2.55, 4.94, 40.49], [5.61, 2.5, 40.25], [4.93, 5.03, 39.85], [0.51, 1.33, 39.32], [6.96, 3.89, 38.93], [2.92, 1.4, 38.67], [2.22, 3.82, 38.24], [4.95, 2.54, 37.76], [4.27, 4.96, 37.34], [0.21, 2.47, 37.05], [6.66, 5.02, 36.63], [2.27, 1.32, 36.17], [1.59, 3.87, 35.75], [4.66, 1.41, 35.47], [3.97, 3.83, 35.01], [6.7, 2.57, 34.56], [5.99, 5.01, 34.15], [1.98, 2.5, 33.82], [1.21, 5.05, 33.55], [4.08, 1.36, 32.94], [3.23, 4.12, 32.42], [6.54, 1.28, 32.2], [5.7, 3.89, 31.92], [1.46, 7.61, 43.86], [0.73, 10.09, 43.78], [3.92, 7.46, 43.59], [3.19, 10.03, 42.92], [5.93, 6.3, 42.44], [5.33, 8.84, 42.33], [1.18, 6.34, 41.78], [0.51, 8.78, 41.39], [3.24, 7.52, 40.96], [2.55, 9.93, 40.49], [5.61, 7.49, 40.25], [4.93, 10.02, 39.85], [0.51, 6.31, 39.32], [6.96, 8.88, 38.93], [2.92, 6.39, 38.67], [2.22, 8.81, 38.24], [4.95, 7.52, 37.76], [4.27, 9.95, 37.32], [0.2, 7.44, 37.06], [6.68, 10.02, 36.63], [2.26, 6.3, 36.15], [1.6, 8.81, 35.78], [4.65, 6.41, 35.49], [3.96, 8.83, 34.98], [6.69, 7.54, 34.56], [6.02, 9.99, 34.14], [1.89, 7.45, 33.74], [1.32, 10.05, 33.67], [4.09, 6.41, 33.02], [3.19, 8.84, 32.38], [6.53, 6.33, 32.1], [5.72, 8.88, 31.9], [1.46, 12.59, 43.86], [0.73, 0.12, 43.78], [3.92, 12.44, 43.59], [3.19, 0.06, 42.92], [5.93, 11.29, 42.44], [5.33, 13.82, 42.33], [1.18, 11.32, 41.78], [0.51, 13.77, 41.39], [3.24, 12.51, 40.96], [2.55, 14.91, 40.49], [5.61, 12.47, 40.25], [4.93, 0.05, 39.85], [0.51, 11.3, 39.32], [6.96, 13.87, 38.93], [2.92, 11.37, 38.67], [2.22, 13.8, 38.24], [4.95, 12.51, 37.76], [4.28, 14.94, 37.35], [0.22, 12.44, 37.06], [6.68, 0.05, 36.64], [2.26, 11.29, 36.14], [1.61, 13.83, 35.74], [4.65, 11.39, 35.45], [3.99, 13.81, 35.03], [6.73, 12.54, 34.6], [6.04, 0.03, 34.18], [1.92, 12.5, 33.65], [1.3, 0.09, 33.53], [4.09, 11.34, 32.94], [3.32, 13.92, 32.41], [6.68, 11.32, 32.3], [5.79, 13.77, 31.98]], "largest_force_eV_per_A": 0.035}, "notes_on_the_results": {"warnings": ["The Fermi level has reached r²SCAN's own valence band, whose carriers hold it back, so the barriers are less sure. The edges are read just behind the relaxed atoms.", "The joined cell has rearranged, moving an atom of Se in Ag₂BaSnSe₄ by 4.3 Å, and another search could end elsewhere.", "The crystals have begun to react or mix, and the values include that. These atoms have lost at least half of their shortest bonds to their own crystal, and are bonded to the other: 1 Sn of Ag₂BaSnSe₄ (from Se to Ti), 1 Se of Ag₂BaSnSe₄ (from Ag to Ti), 3 Se of Ag₂BaSnSe₄ (from Sn to Si) and 1 Ag of Ag₂BaSnSe₄ (from Se to Si)."]}, "run_times": ["structure search with the learned potential PET-MAD and D3 (192 atoms): 479 s on 16 vCPUs (AMD EPYC).", "r²SCAN+rVV10 potentials and edges of a bulk crystal in our DFT code (8 atoms): 8 s on 16 vCPUs (AMD EPYC).", "HSE06 band edges of a bulk crystal in our DFT code (8 atoms): 16 s on 16 vCPUs (AMD EPYC).", "r²SCAN+rVV10 relaxation of a slab in our DFT code, 5 runs (96 to 192 atoms): 122 to 1,272 s each on 16 vCPUs (Intel Xeon).", "r²SCAN+rVV10 single point of a slab in our DFT code, 2 runs (192 atoms): 300 to 377 s each on 60 vCPUs (AMD EPYC, Intel Xeon).", "r²SCAN+rVV10 single point of a slab in our DFT code, 3 runs (96 atoms): 70 to 297 s each on 16 vCPUs (AMD EPYC, Intel Xeon)."]}